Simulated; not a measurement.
{"formula": "Fr2SnAs2", "space_group": "Ibam", "property": "Bader charges", "method": {"name": "r²SCAN+rVV10, with Bader's analysis of the density", "program": "our DFT code", "known_error": "In our tests on over 100 crystals, our DFT code's and VASP's mean charges of an element differed by 0.01 e in the median, and by about 0.3 e at most, in perchlorates, where our DFT code's match a calculation with all the electrons."}, "notes": ["A Bader charge is not an oxidation state: in a salt it's usually smaller, and in an alloy it also counts how the atoms share the space.", "Our own script averages the atoms' charges, and gives any maximum of the density on a bond between two like atoms of a non-metal or metalloid to those atoms.", "The values leave out spin–orbit coupling.", "The remaining notes are on the crystal's structure and ground state.", "Nearly all the compounds of Fr from which the hull is built are copies of like elements' compounds, so a missing competing phase is likelier than usual."], "caution": "The crystal's structure or ground state is in some doubt; see the notes after the results.", "values": {"mean_charges_e": {"Fr": 0.74, "Sn": 0.7, "As": -1.09}, "mean_basin_volumes_Å3": {"Fr": 46.9, "Sn": 22.9, "As": 43.1}}, "structure": {"cell": {"a": 7.818, "b": 14.959, "c": 6.962}, "sites": [["Fr", "8j", 0.1598, 0.3515, 0], ["Sn", "4a", 0, 0, 0.25], ["As", "8j", 0.1738, 0.0968, 0]], "relaxed_in": "r²SCAN+rVV10", "starting_structure": "a guess, made by putting other elements into another crystal's structure, with its cell estimated from like compounds, by learned potentials and a fit to DFT's volumes"}, "ground_state": {"method": "r²SCAN+rVV10", "program": "our DFT code", "energy_above_hull_meV_per_atom": 0, "magnetic_order": "none"}, "notes_on_the_results": {"notes": ["The remaining notes are on the crystal's structure and ground state.", "At its size, the gap in r²SCAN+rVV10 is typically 20 to 40% too narrow, by our tests, and can be under half the real one."]}, "run_times": {"this_property": ["Our DFT code, r²SCAN+rVV10 single point with Bader charges (10 atoms, 96 k-points): 64 s on 4 vCPUs (Intel Xeon)."]}}